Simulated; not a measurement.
{"material": "Fm-3m Cs₂PtCl₆(100) on Cmcm InPO₄(011)", "family": "junctions of semiconductors and insulators", "design": {"substrate": "InPO4", "film": "Cs2PtCl6", "fit": 1}, "method": "One abrupt interface between two stoichiometric slabs in vacuum, at 0 K, with the film strained to the substrate. Indices are on the axes of each space group's standard setting. Each crystal was relaxed beforehand in r²SCAN+rVV10 in VASP. The learned potential PET-MAD ranked its faces and endings, and with D3 chose the arrangement, and but for magnetic metals and some other magnets set the film's thinning and inner displacements and each slab's far face, which DFT holds as they are. r²SCAN+rVV10 in our DFT code (PAW, 480 eV, dipole correction) relaxed up to 6 Å on each side of the interface, and the same atoms of each slab alone, for up to three pairs of endings. The values are those of the pair with the highest work of separation less the cost of its two cuts, which is the potential's less what the bare slabs gain in DFT. Band edges are those of the unstrained bulk crystals in HSE06, plus any spin–orbit shift from r²SCAN in VASP, lined up by the atoms' potentials in each slab's middle, and followed to the interface along any field there.", "check_against_measurements": {"summary": "The valence offsets were compared with published measurements on 103 pairs, whatever face was measured, and the conduction offsets on 40, many of them derived from measured gaps. They were 0.91 and 0.93 eV off (root mean square). Half of the valence offsets were within 0.38 eV, but 19 missed by over 1 eV, and the worst by 3.9 eV. Sorted afterwards, those with a face that is said to be made neutral by a partly filled plane, or with a warning of a field, did no better than predicting no change, and those with a gap of over 6 eV were about 1.2 eV off. The work and the dipole are unchecked. About a fifth of the library was added after this comparison: most of its magnets, ordered alloys and semimetals, every crystal of over 24 atoms, and those with Pr, Nd or a noble gas.", "properties": {"valence offset": {"bar": "missed, with a mean error in a change of 0.92 eV, against a bar of 0.35 and 1.76 for predicting no change", "least_change_taken_as_resolved": "0.95 eV"}, "conduction offset": {"bar": "missed, with a mean error in a change of 0.70 eV, against a bar of 0.35 and 1.42 for predicting no change", "least_change_taken_as_resolved": "0.95 eV"}}}, "known_limit": "Our DFT code often warns that a k-mesh, which is shifted off Γ, lacks the crystal's symmetry. For 107 bulk crystals with that warning, the HSE06 gaps were within 0.1 eV of VASP's. Its effect on the slabs is untested.", "warnings": ["Nothing tests how far the two crystals would react in time, or whether this interface could be grown. Other faces, endings or oxygen contents can give very different values."], "caution": "Some of these results are doubtful; see the notes after them.", "substrate": {"formula": "InPO4", "space_group": "Cmcm", "lattice_lengths_A": [5.329, 7.944, 6.783], "face": "(011)", "cells_in_the_ending": 1, "outer_planes_before_relaxing": "O₄, P at 0.6 Å, In₂ at 1.1 Å, P at 1.7 Å", "on_the_relaxed_bare_face": "each element's outermost atom lies at a depth of 0.0 Å for O, 0.6 Å for P and 1.0 Å for In", "hse06_gap_eV": 4.53, "r2scan_rvv10_gap_without_spin_orbit_coupling_eV": 3.34, "spin_orbit_coupling_included": true, "bare_ionisation_energy_eV": 9.04, "bare_electron_affinity_eV": 4.51}, "film": {"formula": "Cs2PtCl6", "space_group": "Fm-3m", "lattice_lengths_A": [10.153, 10.153, 10.153], "face": "(100)", "cells_in_the_ending": 1, "outer_planes_before_relaxing": "CsCl, PtCl₄ at 2.5 Å (the cut goes through a plane of Cs₂Cl₂, and leaves it partly filled, with CsCl)", "on_the_relaxed_bare_face": "each element's outermost atom lies at a depth of 0.0 Å for Cl, 0.2 Å for Cs and 2.3 Å for Pt", "note": "The lattice lengths are the unstrained crystal's, and the bare levels the strained film's.", "hse06_gap_eV": 3.15, "r2scan_rvv10_gap_without_spin_orbit_coupling_eV": 2.18, "spin_orbit_coupling_included": true, "bare_ionisation_energy_eV": 6.37, "bare_electron_affinity_eV": 3.22}, "fit": "2 cells of Cs₂PtCl₆(100) on 2 of InPO₄(011), with [010] along [01-1], in 111.3 Å² and 240 atoms; the film is strained by +5.0% and +2.9% in the plane and −3.4% along its normal", "values": {"valence_offset_eV": 1.55, "conduction_offset_eV": 0.18, "work_of_separation_J_per_m2": 0.19, "shortest_distance_across_A": 2.54, "interface_dipole_eV": -1.12, "alignment": "staggered (type II), with the lower conduction edge in InPO₄ and the higher valence edge in Cs₂PtCl₆"}, "standard_errors": {}, "definitions": {"valence_offset_eV": "The film's valence edge less the substrate's.", "conduction_offset_eV": "The film's conduction edge less the substrate's.", "work_of_separation_J_per_m2": "The energy to part the interface into two relaxed slabs, with the film still strained.", "shortest_distance_across_A": "The shortest distance between an atom of the substrate and one of the film.", "interface_dipole_eV": "How far joining raises the film's levels against the substrate's, from where a common vacuum level puts them."}, "search": ["the learned potential PET-MAD, with D3's dispersion, relaxed 32 placings, and has a work of separation of 0.19 J/m² for this one", "InPO₄ ends, before relaxing and in one cell of its face, in O₄, P at 0.6 Å, In₂ at 1.1 Å, P at 1.7 Å", "Cs₂PtCl₆ ends, before relaxing and in one cell of its face, in CsCl, PtCl₄ at 2.5 Å (the cut goes through a plane of Cs₂Cl₂, and leaves it partly filled, with CsCl)"], "other_endings": [], "bonding": "shortest distance across 2.54 Å (Cl–In, the film's atom first); contacts within 1.17 times their covalent radii and 0.7 Å of both atoms' shortest: Cl–In 0.9 per nm² at 2.54 Å, Cs–O 5.4 per nm² at 3.06–3.57 Å, Cs–In 0.9 per nm² at 3.76 Å", "structure": {"cell_A": [[0.0, 10.446, 0.0], [-10.658, 0.0, 0.0], [0.0, 0.0, 53.76]], "symbols": "O O O O P In In P O O O O O O O O P In In P O O O O O O O O P In In P O O O O O O O O P In In P O O O O O O O O P In In P O O O O O O O O P In In P O O O O O O O O P In In P O O O O O O O O P In In P O O O O O O O O P In In P O O O O O O O O P In In P O O O O O O O O P In In P O O O O O O O O P In In P O O O O O O O O P In In P O O O O O O O O P In In P O O O O Cs Cl Pt Cl Cl Cl Cl Cl Cs Cs Cl Pt Cl Cl Cl Cl Cl Cs Cs Cl Pt Cl Cl Cl Cl Cl Cs Cs Cl Pt Cl Cl Cl Cl Cl Cs Cs Cl Pt Cl Cl Cl Cl Cl Cs Cs Cl Pt Cl Cl Cl Cl Cl Cs Cs Cl Pt Cl Cl Cl Cl Cl Cs Cs Cl Pt Cl Cl Cl Cl Cl Cs", "substrate_atoms": 168, "positions_from_the_learned_potential_A": [[-4.07, 1.24, 7.33], [-1.26, 1.23, 7.33], [-5.32, 9.51, 7.39], [-5.33, 4.18, 7.17], [-5.33, 0.57, 7.88], [-2.66, 2.31, 8.39], [-5.33, 7.88, 8.56], [-5.33, 4.44, 8.62], [-5.33, 0.65, 9.41], [-5.33, 5.96, 9.04], [-1.29, 3.84, 9.34], [-4.03, 3.84, 9.34], [-1.4, 8.65, 9.95], [-3.93, 8.66, 9.95], [-2.67, 6.53, 10.01], [-2.67, 1.14, 10.11], [-2.66, 7.94, 10.53], [-5.33, 9.95, 11.09], [-2.66, 4.65, 10.91], [-2.66, 1.43, 11.59], [-2.67, 8.18, 12.02], [-2.67, 2.89, 11.99], [-3.93, 0.75, 12.21], [-1.4, 0.75, 12.21], [-4.05, 5.57, 12.46], [-1.28, 5.57, 12.45], [-5.33, 3.45, 12.6], [-5.33, 8.59, 12.67], [-5.33, 4.89, 13.07], [-2.66, 6.86, 13.62], [-5.33, 1.64, 13.62], [-5.33, 8.83, 14.16], [-5.33, 5.13, 14.56], [-5.33, 10.27, 14.63], [-1.27, 8.14, 14.75], [-4.06, 8.14, 14.75], [-1.39, 2.56, 15.06], [-3.94, 2.56, 15.06], [-2.66, 0.43, 15.18], [-2.66, 5.57, 15.25], [-2.66, 1.87, 15.65], [-5.33, 3.84, 16.2], [-2.66, 9.06, 16.2], [-2.66, 5.81, 16.74], [-2.66, 2.11, 17.14], [-2.66, 7.25, 17.21], [-3.94, 5.12, 17.33], [-1.39, 5.12, 17.33], [-4.06, 9.98, 17.64], [-1.27, 9.98, 17.64], [-5.33, 7.86, 17.76], [-5.33, 2.55, 17.83], [-5.33, 9.29, 18.23], [-2.66, 0.82, 18.77], [-5.33, 6.04, 18.77], [-5.33, 2.79, 19.32], [-5.33, 9.56, 19.73], [-5.34, 4.23, 19.8], [-1.28, 2.1, 19.94], [-4.05, 2.1, 19.94], [-1.39, 6.93, 20.21], [-3.92, 6.93, 20.17], [-2.67, 4.79, 20.44], [-2.62, 9.99, 20.43], [-2.66, 6.26, 20.81], [-5.32, 8.19, 21.27], [-2.64, 3.0, 21.46], [-2.62, 10.2, 21.92], [-2.69, 6.56, 22.28], [-2.7, 1.17, 22.44], [-3.9, 9.46, 22.46], [-1.36, 9.53, 22.54], [-4.05, 3.81, 23.08], [-1.29, 3.82, 23.03], [-5.35, 1.72, 23.3], [-5.35, 7.02, 22.92], [-5.38, 3.22, 23.73], [-2.66, 5.3, 23.93], [-5.34, 10.24, 23.79], [-5.34, 7.1, 24.44], [-5.48, 3.44, 25.18], [-5.31, 8.6, 24.97], [-1.25, 6.28, 25.05], [-4.07, 6.44, 24.97], [-9.4, 1.24, 7.33], [-6.59, 1.23, 7.33], [-10.65, 9.51, 7.39], [-0.0, 4.18, 7.17], [-10.66, 0.57, 7.88], [-7.99, 2.31, 8.39], [-10.65, 7.88, 8.56], [-10.66, 4.44, 8.62], [-0.0, 0.65, 9.41], [-0.0, 5.96, 9.04], [-6.62, 3.84, 9.34], [-9.36, 3.84, 9.34], [-6.73, 8.65, 9.95], [-9.26, 8.66, 9.95], [-8.0, 6.53, 10.01], [-8.0, 1.14, 10.11], [-7.99, 7.94, 10.53], [-10.66, 9.95, 11.09], [-7.99, 4.65, 10.91], [-7.99, 1.43, 11.59], [-7.99, 8.18, 12.02], [-8.0, 2.89, 11.99], [-9.26, 0.75, 12.21], [-6.73, 0.75, 12.21], [-9.38, 5.57, 12.46], [-6.61, 5.57, 12.45], [-0.0, 3.45, 12.6], [0.0, 8.59, 12.67], [0.0, 4.89, 13.07], [-7.99, 6.86, 13.62], [0.0, 1.64, 13.62], [0.0, 8.83, 14.16], [0.0, 5.13, 14.56], [0.0, 10.27, 14.63], [-6.6, 8.14, 14.75], [-9.39, 8.14, 14.75], [-6.72, 2.56, 15.06], [-9.27, 2.56, 15.06], [-7.99, 0.43, 15.18], [-7.99, 5.57, 15.25], [-7.99, 1.87, 15.65], [0.0, 3.84, 16.2], [-7.99, 9.06, 16.2], [-7.99, 5.81, 16.74], [-7.99, 2.11, 17.14], [-7.99, 7.25, 17.21], [-9.27, 5.12, 17.33], [-6.72, 5.12, 17.33], [-9.39, 9.98, 17.64], [-6.6, 9.98, 17.64], [0.0, 7.86, 17.76], [0.0, 2.55, 17.83], [0.0, 9.29, 18.23], [-7.99, 0.82, 18.77], [0.0, 6.04, 18.77], [0.0, 2.79, 19.32], [-0.01, 9.52, 19.73], [-0.0, 4.23, 19.79], [-6.61, 2.1, 19.93], [-9.38, 2.1, 19.92], [-6.73, 6.97, 20.13], [-9.27, 6.97, 20.16], [-7.99, 4.84, 20.39], [-8.05, 9.97, 20.41], [-8.0, 6.3, 20.75], [-0.0, 8.22, 21.36], [-8.0, 3.02, 21.4], [-8.03, 10.2, 21.9], [-7.99, 6.64, 22.22], [-7.97, 1.18, 22.4], [-9.28, 9.52, 22.55], [-6.74, 9.47, 22.44], [-9.36, 3.86, 22.89], [-6.62, 3.85, 22.96], [-10.63, 1.72, 23.32], [-0.01, 6.92, 22.95], [-10.6, 3.23, 23.69], [-8.01, 5.38, 23.85], [-10.62, 10.29, 24.11], [-0.01, 7.0, 24.49], [-10.48, 3.58, 25.12], [-0.08, 8.47, 25.0], [-6.6, 6.41, 24.97], [-9.39, 6.34, 25.03], [-2.51, 2.97, 46.39], [-10.5, 5.57, 46.59], [-10.5, 5.57, 44.24], [-10.48, 7.92, 44.23], [-10.51, 3.23, 44.22], [-2.18, 5.59, 44.22], [-8.15, 5.56, 44.24], [-10.49, 5.58, 41.9], [-2.5, 8.19, 41.8], [-2.51, 2.96, 41.71], [-5.17, 5.57, 41.63], [-5.17, 5.58, 39.29], [-10.49, 2.7, 39.29], [-10.5, 8.46, 39.29], [-7.51, 5.57, 39.29], [-2.82, 5.57, 39.29], [-5.17, 5.57, 36.95], [-2.5, 2.97, 36.84], [-2.51, 8.19, 36.84], [-10.5, 5.58, 36.72], [-10.5, 5.58, 34.38], [-10.49, 7.92, 34.38], [-10.5, 3.23, 34.38], [-2.18, 5.57, 34.39], [-8.15, 5.57, 34.39], [-10.5, 5.58, 32.05], [-2.45, 8.22, 31.92], [-2.47, 2.89, 31.84], [-5.15, 5.57, 32.17], [-5.16, 5.56, 29.82], [-10.6, 2.78, 29.2], [-10.41, 8.56, 28.91], [-7.5, 5.59, 29.8], [-2.82, 5.55, 29.76], [-10.6, 0.81, 26.53], [-2.69, 7.97, 27.21], [-7.84, 8.19, 46.39], [-5.18, 0.35, 46.59], [-5.17, 0.35, 44.24], [-5.15, 2.69, 44.23], [-5.18, 8.46, 44.22], [-7.51, 0.36, 44.22], [-2.82, 0.33, 44.24], [-5.16, 0.35, 41.9], [-7.83, 2.97, 41.8], [-7.84, 8.18, 41.71], [-10.5, 0.35, 41.63], [-10.5, 0.35, 39.29], [-5.16, 7.92, 39.29], [-5.17, 3.23, 39.29], [-2.18, 0.35, 39.29], [-8.15, 0.35, 39.29], [-10.49, 0.35, 36.95], [-7.83, 8.19, 36.84], [-7.83, 2.96, 36.84], [-5.17, 0.35, 36.72], [-5.17, 0.35, 34.38], [-5.16, 2.7, 34.38], [-5.17, 8.46, 34.38], [-7.51, 0.35, 34.39], [-2.82, 0.35, 34.39], [-5.17, 0.35, 32.05], [-7.89, 2.92, 31.92], [-7.87, 8.28, 31.81], [-10.46, 0.32, 31.28], [-10.51, 0.44, 28.99], [-5.12, 7.91, 29.78], [-5.22, 3.23, 29.76], [-2.19, 0.38, 29.09], [-8.17, 0.52, 28.96], [-5.16, 5.55, 27.53], [-7.95, 3.52, 27.1]], "relaxed_positions_A": [[-4.07, 1.24, 7.33], [-1.26, 1.23, 7.33], [-5.32, 9.51, 7.39], [-5.33, 4.18, 7.17], [-5.33, 0.57, 7.88], [-2.66, 2.31, 8.39], [-5.33, 7.88, 8.56], [-5.33, 4.44, 8.62], [-5.33, 0.65, 9.41], [-5.33, 5.96, 9.04], [-1.29, 3.84, 9.34], [-4.03, 3.84, 9.34], [-1.4, 8.65, 9.95], [-3.93, 8.66, 9.95], [-2.67, 6.53, 10.01], [-2.67, 1.14, 10.11], [-2.66, 7.94, 10.53], [-5.33, 9.95, 11.09], [-2.66, 4.65, 10.91], [-2.66, 1.43, 11.59], [-2.67, 8.18, 12.02], [-2.67, 2.89, 11.99], [-3.93, 0.75, 12.21], [-1.4, 0.75, 12.21], [-4.05, 5.57, 12.46], [-1.28, 5.57, 12.45], [-5.33, 3.45, 12.6], [-5.33, 8.59, 12.67], [-5.33, 4.89, 13.07], [-2.66, 6.86, 13.62], [-5.33, 1.64, 13.62], [-5.33, 8.83, 14.16], [-5.33, 5.13, 14.56], [-5.33, 10.27, 14.63], [-1.27, 8.14, 14.75], [-4.06, 8.14, 14.75], [-1.39, 2.56, 15.06], [-3.94, 2.56, 15.06], [-2.66, 0.43, 15.18], [-2.66, 5.57, 15.25], [-2.66, 1.87, 15.65], [-5.33, 3.84, 16.2], [-2.66, 9.06, 16.2], [-2.66, 5.81, 16.74], [-2.66, 2.11, 17.14], [-2.66, 7.25, 17.21], [-3.94, 5.12, 17.33], [-1.39, 5.12, 17.33], [-4.06, 9.98, 17.64], [-1.27, 9.98, 17.64], [-5.33, 7.86, 17.76], [-5.33, 2.55, 17.83], [-5.33, 9.29, 18.23], [-2.66, 0.82, 18.77], [-5.33, 6.04, 18.77], [-5.33, 2.79, 19.32], [-5.33, 9.55, 19.72], [-5.34, 4.23, 19.79], [-1.27, 2.1, 19.93], [-4.05, 2.1, 19.93], [-1.39, 6.94, 20.2], [-3.92, 6.94, 20.16], [-2.67, 4.79, 20.41], [-2.62, 9.98, 20.42], [-2.66, 6.25, 20.8], [-5.32, 8.2, 21.28], [-2.65, 3.01, 21.46], [-2.63, 10.2, 21.91], [-2.69, 6.54, 22.27], [-2.7, 1.18, 22.43], [-3.9, 9.46, 22.47], [-1.36, 9.53, 22.54], [-4.06, 3.81, 23.04], [-1.29, 3.82, 23.01], [-5.36, 1.71, 23.27], [-5.35, 7.0, 22.9], [-5.38, 3.21, 23.7], [-2.67, 5.29, 23.93], [-5.34, 10.25, 23.81], [-5.35, 7.08, 24.42], [-5.48, 3.44, 25.15], [-5.33, 8.58, 24.95], [-1.24, 6.26, 25.04], [-4.06, 6.44, 24.94], [-9.4, 1.24, 7.33], [-6.59, 1.23, 7.33], [-10.65, 9.51, 7.39], [-0.0, 4.18, 7.17], [-10.66, 0.57, 7.88], [-7.99, 2.31, 8.39], [-10.65, 7.88, 8.56], [-10.66, 4.44, 8.62], [-0.0, 0.65, 9.41], [-0.0, 5.96, 9.04], [-6.62, 3.84, 9.34], [-9.36, 3.84, 9.34], [-6.73, 8.65, 9.95], [-9.26, 8.66, 9.95], [-8.0, 6.53, 10.01], [-8.0, 1.14, 10.11], [-7.99, 7.94, 10.53], [-10.66, 9.95, 11.09], [-7.99, 4.65, 10.91], [-7.99, 1.43, 11.59], [-7.99, 8.18, 12.02], [-8.0, 2.89, 11.99], [-9.26, 0.75, 12.21], [-6.73, 0.75, 12.21], [-9.38, 5.57, 12.46], [-6.61, 5.57, 12.45], [-0.0, 3.45, 12.6], [0.0, 8.59, 12.67], [0.0, 4.89, 13.07], [-7.99, 6.86, 13.62], [0.0, 1.64, 13.62], [0.0, 8.83, 14.16], [0.0, 5.13, 14.56], [0.0, 10.27, 14.63], [-6.6, 8.14, 14.75], [-9.39, 8.14, 14.75], [-6.72, 2.56, 15.06], [-9.27, 2.56, 15.06], [-7.99, 0.43, 15.18], [-7.99, 5.57, 15.25], [-7.99, 1.87, 15.65], [0.0, 3.84, 16.2], [-7.99, 9.06, 16.2], [-7.99, 5.81, 16.74], [-7.99, 2.11, 17.14], [-7.99, 7.25, 17.21], [-9.27, 5.12, 17.33], [-6.72, 5.12, 17.33], [-9.39, 9.98, 17.64], [-6.6, 9.98, 17.64], [0.0, 7.86, 17.76], [0.0, 2.55, 17.83], [0.0, 9.29, 18.23], [-7.99, 0.82, 18.77], [0.0, 6.04, 18.77], [0.0, 2.79, 19.32], [-0.01, 9.51, 19.73], [0.0, 4.23, 19.79], [-6.61, 2.1, 19.92], [-9.38, 2.1, 19.92], [-6.73, 6.98, 20.12], [-9.27, 6.98, 20.15], [-7.99, 4.84, 20.35], [-8.05, 9.97, 20.41], [-8.0, 6.3, 20.74], [0.0, 8.22, 21.37], [-7.99, 3.03, 21.4], [-8.03, 10.21, 21.9], [-7.99, 6.62, 22.21], [-7.97, 1.19, 22.39], [-9.27, 9.52, 22.54], [-6.74, 9.48, 22.44], [-9.38, 3.87, 22.83], [-6.62, 3.85, 22.93], [-10.63, 1.73, 23.26], [-0.02, 6.9, 22.93], [-10.6, 3.23, 23.65], [-8.02, 5.37, 23.84], [-10.62, 10.31, 24.11], [-0.01, 6.99, 24.47], [-10.44, 3.58, 25.07], [-0.11, 8.46, 24.96], [-6.59, 6.39, 24.95], [-9.39, 6.36, 25.01], [-2.51, 2.98, 46.34], [-10.51, 5.58, 46.54], [-10.5, 5.58, 44.19], [-10.49, 7.92, 44.18], [-10.52, 3.24, 44.17], [-2.19, 5.59, 44.17], [-8.16, 5.56, 44.19], [-10.5, 5.58, 41.85], [-2.51, 8.2, 41.75], [-2.51, 2.96, 41.66], [-5.18, 5.58, 41.58], [-5.17, 5.58, 39.24], [-10.5, 2.7, 39.24], [-10.5, 8.46, 39.24], [-7.52, 5.58, 39.24], [-2.83, 5.58, 39.24], [-5.17, 5.58, 36.9], [-2.51, 2.97, 36.79], [-2.51, 8.19, 36.79], [-10.5, 5.58, 36.67], [-10.5, 5.58, 34.34], [-10.5, 7.92, 34.33], [-10.5, 3.24, 34.33], [-2.19, 5.58, 34.34], [-8.16, 5.58, 34.34], [-10.5, 5.58, 32.0], [-2.47, 8.2, 31.92], [-2.5, 2.89, 31.85], [-5.16, 5.57, 32.14], [-5.17, 5.57, 29.79], [-10.62, 2.75, 29.17], [-10.36, 8.55, 28.82], [-7.51, 5.63, 29.78], [-2.83, 5.53, 29.75], [-10.59, 0.81, 26.47], [-2.68, 7.9, 27.25], [-7.84, 8.2, 46.34], [-5.18, 0.35, 46.54], [-5.17, 0.36, 44.19], [-5.16, 2.7, 44.18], [-5.19, 8.46, 44.17], [-7.52, 0.37, 44.17], [-2.83, 0.34, 44.19], [-5.17, 0.36, 41.85], [-7.84, 2.97, 41.75], [-7.84, 8.19, 41.66], [-10.51, 0.36, 41.58], [-10.5, 0.36, 39.24], [-5.17, 7.92, 39.24], [-5.17, 3.24, 39.24], [-2.19, 0.36, 39.24], [-8.16, 0.35, 39.24], [-10.5, 0.36, 36.9], [-7.84, 8.19, 36.79], [-7.84, 2.97, 36.79], [-5.17, 0.36, 36.67], [-5.17, 0.36, 34.34], [-5.17, 2.7, 34.33], [-5.17, 8.46, 34.33], [-7.52, 0.36, 34.34], [-2.83, 0.35, 34.34], [-5.17, 0.36, 32.0], [-7.88, 2.94, 31.92], [-7.85, 8.26, 31.85], [-10.44, 0.29, 31.23], [-10.5, 0.43, 28.95], [-5.13, 7.91, 29.75], [-5.24, 3.24, 29.73], [-2.17, 0.34, 29.05], [-8.17, 0.54, 28.9], [-5.17, 5.56, 27.5], [-7.94, 3.58, 27.15]], "largest_force_eV_per_A": 0.048}, "notes_on_the_results": {"warnings": ["Cs₂PtCl₆'s bare levels, and so the dipole, are those of its partly filled plane, and may be far from a real surface's. So may the line-up, where the crystals hardly bond.", "Alone, the slab of InPO₄ has rearranged, moving an atom of O by 1.3 Å. Its bare levels are that slab's, and the work is measured against it."]}, "run_times": ["structure search with the learned potential PET-MAD and D3 (240 atoms): 1,031 s on 16 vCPUs (AMD EPYC).", "r²SCAN+rVV10 potentials and edges of a bulk crystal in our DFT code, 2 runs (9 to 12 atoms): 8 s each on 16 vCPUs (AMD EPYC).", "HSE06 band edges of a bulk crystal in our DFT code, 2 runs (9 to 12 atoms): 10 to 18 s each on 16 vCPUs (AMD EPYC).", "r²SCAN+rVV10 relaxation of a slab in our DFT code, 3 runs (72 to 240 atoms): 62 to 2,362 s each on 16 vCPUs (AMD EPYC, Intel Xeon).", "r²SCAN+rVV10 single point of a slab in our DFT code, 3 runs (72 to 240 atoms): 24 to 520 s each on 16 vCPUs (AMD EPYC, Intel Xeon)."]}